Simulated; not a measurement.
{"material": "Fm-3m LaTe(100) on P6₃/mmc SrAgP(10-12)", "family": "metals on semiconductors and insulators", "design": {"substrate": "SrAgP", "film": "LaTe", "fit": 1}, "method": "One abrupt interface between two stoichiometric slabs in vacuum, at 0 K, with the film strained to the substrate. Indices are on the axes of each space group's standard setting. Each crystal was relaxed beforehand in r²SCAN+rVV10 in VASP. The learned potential PET-MAD ranked its faces and endings, and with D3 chose the arrangement, and but for magnetic metals and some other magnets set the film's thinning and inner displacements and each slab's far face, which DFT holds as they are. r²SCAN+rVV10 in our DFT code (PAW, 480 eV, dipole correction) relaxed up to 6 Å on each side of the interface, and the same atoms of each slab alone, for up to three pairs of endings. The values are those of the pair with the highest work of separation less the cost of its two cuts, which is the potential's less what the bare slabs gain in DFT. Band edges are those of the unstrained bulk crystals in HSE06, plus any spin–orbit shift from r²SCAN in VASP, lined up by the atoms' potentials in each slab's middle, and followed to the interface along any field there.", "check_against_measurements": {"summary": "The barriers were compared with published measurements on 249 pairs, whatever face was measured and with a pair's two barriers related by its measured gap, and were 0.45 eV off for electrons and 0.53 for holes (root mean square), with the largest misses on wide gaps. Their differences between two substrates under one metal beat predicting none, though for electrons only narrowly without the gaps of over 5 eV, but those between two metals on one substrate didn't: they were 0.44 eV off against 0.38, though 70% of those measured at 0.2 eV or more had the right sign. The works were compared with those of 62 pairs, mostly from liquid drops on ceramics or glass and then raised by 28% (the median by which the solid metals' calculated surface energies exceed their liquids' measured surface tensions), and were 0.76 J/m² too high on average, most of all on nitrides, SiC and diamond, and their differences were worse than predicting none (1.04 against 0.54 J/m²). The dipole is unchecked. Where two metals' barriers were calculated to differ by 0.65 eV or more, the measured difference was typically a third of that, so a ranking of metals is the calculation's, and may not hold in real contacts. The 25 electron barriers that were calculated at 0.6 eV or less, with 1.5 eV or more for holes, were 0.5 eV too low on average. About a fifth of the library was added after this comparison: most of its magnets, ordered alloys and semimetals, every crystal of over 24 atoms, and those with Pr, Nd or a noble gas. Eleven electron barriers with those metals, seven of them Cr's, were then 0.77 eV off, or 0.43 without Cr on BN, which was 2.2 eV too low. Three more were stopped unfinished.", "properties": {"electron barrier": {"bar": "missed, with an error in a change of substrate of 0.63 eV, against a bar of 0.40 and 1.31 for predicting no change", "least_change_taken_as_resolved": "0.65 eV"}, "hole barrier": {"bar": "missed, with an error in a change of substrate of 0.80 eV, against a bar of 0.40 and 1.71 for predicting no change", "least_change_taken_as_resolved": "0.8 eV"}}, "failed": {"a barrier's change between two metals on one substrate": "an error of 0.44 eV, against a bar of 0.40 and 0.38 for predicting no change", "work of separation": "an error in a change of 1.04 J/m², against a bar of 0.45 and 0.54 for predicting no change"}}, "known_limit": "Against measurements of liquid metals on crystals with a gap, this method's works of separation did worse than predicting no change. They are those of ideal, clean faces, and can be many times the measured ones, above all on diamond, SiC and nitrides.", "warnings": ["Nothing tests how far the two crystals would react in time, or whether this interface could be grown. Other faces, endings or oxygen contents can give very different values."], "substrate": {"formula": "SrAgP", "space_group": "P6_3/mmc", "lattice_lengths_A": [4.394, 4.394, 8.251], "face": "(10-12)", "cells_in_the_ending": 1, "outer_planes_before_relaxing": "AgP, Sr₂ at 0.5 Å, AgP at 0.9 Å, AgP at 2.8 Å", "on_the_relaxed_bare_face": "each element's outermost atom lies at a depth of 0.0 Å for Ag, 0.1 Å for P and 0.2 Å for Sr", "hse06_gap_eV": 0.94, "r2scan_rvv10_gap_without_spin_orbit_coupling_eV": 0.6, "spin_orbit_coupling_included": true, "bare_ionisation_energy_eV": 3.3, "bare_electron_affinity_eV": 2.36}, "film": {"formula": "LaTe", "space_group": "Fm-3m", "lattice_lengths_A": [6.466, 6.466, 6.466], "face": "(100)", "cells_in_the_ending": 1, "outer_planes_before_relaxing": "LaTe, LaTe at 3.2 Å", "on_the_relaxed_bare_face": "each element's outermost atom lies at a depth of 0.0 Å for Te and 0.6 Å for La", "note": "The lattice lengths are the unstrained crystal's, and the bare levels the strained film's.", "bare_work_function_eV": 3.03}, "fit": "5 cells of LaTe(100) on 2 of SrAgP(10-12), with [011] along [1-210], in 98.6 Å² and 136 atoms; the film is strained by −1.8% and −3.9% in the plane and +0.8% along its normal", "values": {"electron_barrier_eV": 0.61, "hole_barrier_eV": 0.34, "work_of_separation_J_per_m2": 0.97, "shortest_distance_across_A": 2.79, "interface_dipole_eV": 0.07}, "standard_errors": {}, "definitions": {"electron_barrier_eV": "The substrate's conduction edge less the Fermi level.", "hole_barrier_eV": "The Fermi level less the substrate's valence edge.", "work_of_separation_J_per_m2": "The energy to part the interface into two relaxed slabs, with the film still strained.", "shortest_distance_across_A": "The shortest distance between an atom of the substrate and one of the film.", "interface_dipole_eV": "How far joining raises the film's levels against the substrate's, from where a common vacuum level puts them."}, "search": ["the learned potential PET-MAD, with D3's dispersion, relaxed 32 placings, and has a work of separation of 1.00 J/m² for this one", "SrAgP ends, before relaxing and in one cell of its face, in AgP, Sr₂ at 0.5 Å, AgP at 0.9 Å, AgP at 2.8 Å", "LaTe ends, before relaxing and in one cell of its face, in LaTe, LaTe at 3.2 Å"], "other_endings": [], "bonding": "shortest distance across 2.79 Å (Te–Ag, the film's atom first); contacts within 1.17 times their covalent radii and 0.7 Å of both atoms' shortest: Te–Ag 2.0 per nm² at 2.79–2.89 Å, La–P 4.1 per nm² at 2.83–3.61 Å, Te–Sr 3.0 per nm² at 3.26–3.68 Å, La–Ag 4.1 per nm² at 3.39–3.53 Å, La–Sr 4.1 per nm² at 3.73–4.05 Å", "structure": {"cell_A": [[4.394, 0.0, 0.0], [0.0, 22.45, 0.0], [0.0, 0.0, 46.08]], "symbols": "Ag P Sr Sr Ag P Ag P Sr Sr Ag P Ag P Sr Sr Ag P Ag P Sr Sr Ag P Ag P Sr Sr Ag P Ag P Sr Sr Ag P Ag P Sr Sr Ag P Ag P Sr Sr Ag P Ag P Sr Sr Ag P Ag P Sr Sr Ag P Ag P Sr Sr Ag P Ag P Sr Sr Ag P Ag P Sr Sr Ag P Ag P Sr Sr Ag P Ag P Sr Sr Ag P Ag P Sr Sr Ag P La Te La Te La Te La Te La Te La Te La Te La Te La Te La Te La Te La Te La Te La Te La Te La Te La Te La Te La Te La Te", "substrate_atoms": 96, "positions_from_the_learned_potential_A": [[2.2, 1.33, 6.57], [0.0, 6.69, 6.59], [2.2, 4.59, 6.74], [4.39, 9.91, 6.98], [2.2, 7.66, 7.22], [0.0, 1.97, 7.21], [0.0, 3.76, 9.08], [2.2, 9.41, 9.17], [4.39, 6.97, 9.64], [2.2, 1.39, 9.7], [0.0, 10.21, 10.14], [2.2, 4.55, 10.11], [2.2, 6.31, 11.97], [4.39, 0.7, 11.97], [2.2, 9.55, 12.44], [4.39, 3.94, 12.44], [2.2, 1.56, 12.9], [0.0, 7.17, 12.9], [4.39, 8.89, 14.77], [2.2, 3.28, 14.77], [4.39, 0.91, 15.23], [2.2, 6.52, 15.23], [0.0, 4.14, 15.7], [2.2, 9.75, 15.7], [2.2, 0.25, 17.57], [4.39, 5.86, 17.57], [2.2, 3.49, 18.03], [4.39, 9.1, 18.03], [2.2, 6.72, 18.5], [0.0, 1.11, 18.5], [4.39, 2.83, 20.36], [2.2, 8.44, 20.36], [4.39, 6.07, 20.83], [2.2, 0.45, 20.83], [0.0, 9.3, 21.29], [2.2, 3.69, 21.29], [2.2, 5.4, 23.13], [0.0, 11.07, 23.12], [2.19, 8.62, 23.56], [4.39, 3.05, 23.64], [2.2, 0.67, 24.1], [4.39, 6.28, 24.08], [4.39, 7.95, 26.05], [2.2, 2.5, 25.9], [4.39, 22.36, 26.4], [2.19, 5.66, 26.27], [4.39, 3.2, 26.96], [2.19, 9.0, 26.58], [2.2, 12.56, 6.57], [0.0, 17.92, 6.59], [2.2, 15.81, 6.74], [4.39, 21.14, 6.98], [2.2, 18.88, 7.22], [0.0, 13.2, 7.21], [0.0, 14.99, 9.08], [2.2, 20.64, 9.17], [4.39, 18.2, 9.64], [2.2, 12.61, 9.7], [0.0, 21.44, 10.14], [2.2, 15.77, 10.11], [2.2, 17.54, 11.97], [4.39, 11.93, 11.97], [2.2, 20.78, 12.44], [4.39, 15.16, 12.44], [2.2, 12.79, 12.9], [0.0, 18.4, 12.9], [4.39, 20.12, 14.77], [2.2, 14.51, 14.77], [4.39, 12.13, 15.23], [2.2, 17.74, 15.23], [0.0, 15.37, 15.7], [2.2, 20.98, 15.7], [2.2, 11.47, 17.57], [4.39, 17.09, 17.57], [2.2, 14.71, 18.03], [4.39, 20.32, 18.03], [2.2, 17.95, 18.5], [0.0, 12.33, 18.5], [4.39, 14.05, 20.36], [2.2, 19.67, 20.36], [4.39, 17.29, 20.83], [2.2, 11.68, 20.83], [0.0, 20.53, 21.29], [2.2, 14.91, 21.29], [2.2, 16.64, 23.12], [0.0, 22.24, 23.19], [2.2, 19.87, 23.71], [4.39, 14.24, 23.59], [2.2, 11.85, 24.08], [0.0, 17.44, 24.15], [0.0, 19.13, 26.14], [2.2, 13.53, 26.03], [0.0, 11.1, 26.33], [2.2, 16.74, 26.24], [0.0, 14.19, 26.92], [2.2, 20.07, 26.93], [0.01, 11.03, 39.04], [2.2, 13.27, 39.51], [2.2, 13.27, 36.14], [0.01, 11.02, 35.94], [4.39, 11.01, 32.82], [2.2, 13.27, 32.7], [2.2, 13.44, 29.36], [0.0, 11.07, 29.59], [0.01, 6.54, 39.04], [2.2, 8.78, 39.51], [2.2, 8.78, 36.14], [0.01, 6.53, 35.94], [0.0, 6.49, 32.56], [2.2, 8.75, 32.75], [2.2, 8.69, 29.38], [0.0, 6.34, 29.22], [0.01, 2.05, 39.04], [2.2, 4.29, 39.51], [2.2, 4.29, 36.14], [0.01, 2.04, 35.94], [0.0, 2.05, 32.72], [2.2, 4.29, 32.88], [2.2, 4.05, 29.72], [0.0, 1.84, 29.49], [0.01, 20.01, 39.04], [2.2, 22.25, 39.51], [2.2, 22.25, 36.14], [0.01, 20.0, 35.94], [0.0, 19.97, 32.84], [2.2, 22.24, 32.95], [2.2, 22.13, 29.82], [0.0, 20.06, 29.73], [0.01, 15.52, 39.04], [2.2, 17.76, 39.51], [2.2, 17.76, 36.14], [0.01, 15.51, 35.94], [0.0, 15.51, 32.55], [2.2, 17.72, 32.91], [2.2, 17.98, 29.75], [0.0, 15.78, 29.23]], "relaxed_positions_A": [[2.2, 1.33, 6.57], [0.0, 6.69, 6.59], [2.2, 4.59, 6.74], [4.39, 9.91, 6.98], [2.2, 7.66, 7.22], [0.0, 1.97, 7.21], [0.0, 3.76, 9.08], [2.2, 9.41, 9.17], [4.39, 6.97, 9.64], [2.2, 1.39, 9.7], [0.0, 10.21, 10.14], [2.2, 4.55, 10.11], [2.2, 6.31, 11.97], [4.39, 0.7, 11.97], [2.2, 9.55, 12.44], [4.39, 3.94, 12.44], [2.2, 1.56, 12.9], [0.0, 7.17, 12.9], [4.39, 8.89, 14.77], [2.2, 3.28, 14.77], [4.39, 0.91, 15.23], [2.2, 6.52, 15.23], [0.0, 4.14, 15.7], [2.2, 9.75, 15.7], [2.2, 0.25, 17.57], [4.39, 5.86, 17.57], [2.2, 3.49, 18.03], [4.39, 9.1, 18.03], [2.2, 6.72, 18.5], [0.0, 1.11, 18.5], [4.39, 2.83, 20.36], [2.2, 8.44, 20.36], [4.39, 6.07, 20.83], [2.2, 0.45, 20.83], [0.0, 9.3, 21.29], [2.2, 3.69, 21.29], [2.2, 5.4, 23.14], [0.0, 11.08, 23.1], [2.2, 8.62, 23.57], [4.39, 3.06, 23.67], [2.2, 0.67, 24.11], [4.39, 6.27, 24.08], [4.39, 7.93, 26.04], [2.2, 2.51, 25.93], [4.39, 22.37, 26.4], [2.2, 5.65, 26.29], [4.39, 3.18, 27.01], [2.2, 8.99, 26.57], [2.2, 12.56, 6.57], [0.0, 17.92, 6.59], [2.2, 15.81, 6.74], [4.39, 21.14, 6.98], [2.2, 18.88, 7.22], [0.0, 13.2, 7.21], [0.0, 14.99, 9.08], [2.2, 20.64, 9.17], [4.39, 18.2, 9.64], [2.2, 12.61, 9.7], [0.0, 21.44, 10.14], [2.2, 15.77, 10.11], [2.2, 17.54, 11.97], [4.39, 11.93, 11.97], [2.2, 20.78, 12.44], [4.39, 15.16, 12.44], [2.2, 12.79, 12.9], [0.0, 18.4, 12.9], [4.39, 20.12, 14.77], [2.2, 14.51, 14.77], [4.39, 12.13, 15.23], [2.2, 17.74, 15.23], [0.0, 15.37, 15.7], [2.2, 20.98, 15.7], [2.2, 11.47, 17.57], [4.39, 17.09, 17.57], [2.2, 14.71, 18.03], [4.39, 20.32, 18.03], [2.2, 17.95, 18.5], [0.0, 12.33, 18.5], [4.39, 14.05, 20.36], [2.2, 19.67, 20.36], [4.39, 17.29, 20.83], [2.2, 11.68, 20.83], [0.0, 20.53, 21.29], [2.2, 14.91, 21.29], [2.2, 16.63, 23.14], [0.0, 22.26, 23.18], [2.2, 19.87, 23.71], [4.39, 14.23, 23.61], [2.2, 11.84, 24.09], [0.0, 17.44, 24.16], [0.0, 19.15, 26.14], [2.2, 13.54, 26.01], [0.0, 11.07, 26.34], [2.2, 16.72, 26.28], [0.0, 14.11, 26.93], [2.2, 20.11, 26.91], [0.01, 11.01, 39.1], [2.2, 13.25, 39.58], [2.2, 13.25, 36.2], [0.01, 11.01, 36.0], [4.39, 11.01, 32.83], [2.2, 13.26, 32.79], [2.2, 13.43, 29.42], [0.0, 11.06, 29.6], [0.01, 6.52, 39.1], [2.2, 8.76, 39.58], [2.2, 8.76, 36.2], [0.01, 6.52, 36.0], [0.0, 6.49, 32.52], [2.2, 8.74, 32.81], [2.2, 8.7, 29.39], [0.0, 6.33, 29.16], [0.01, 2.03, 39.1], [2.2, 4.27, 39.58], [2.2, 4.27, 36.2], [0.01, 2.03, 36.0], [0.0, 2.04, 32.79], [2.2, 4.28, 32.88], [2.2, 4.02, 29.65], [0.0, 1.8, 29.55], [0.01, 19.99, 39.1], [2.2, 22.23, 39.58], [2.2, 22.23, 36.2], [0.01, 19.99, 36.0], [0.0, 19.95, 32.92], [2.2, 22.23, 32.97], [2.2, 22.08, 29.78], [0.0, 20.02, 29.79], [0.01, 15.5, 39.1], [2.2, 17.74, 39.58], [2.2, 17.74, 36.2], [0.01, 15.5, 36.0], [0.0, 15.5, 32.48], [2.2, 17.69, 32.97], [2.2, 17.95, 29.8], [0.0, 15.78, 29.16]], "largest_force_eV_per_A": 0.053}, "run_times": ["structure search with the learned potential PET-MAD and D3 (136 atoms): 167 s on 16 vCPUs (AMD EPYC).", "r²SCAN+rVV10 potentials and edges of a bulk crystal in our DFT code (6 atoms): 4 s on 16 vCPUs (AMD EPYC).", "HSE06 band edges of a bulk crystal in our DFT code (6 atoms): 20 s on 16 vCPUs (Intel Xeon).", "r²SCAN+rVV10 relaxation of a slab in our DFT code, 3 runs (40 to 136 atoms): 91 to 1,120 s each on 16 vCPUs (Intel Xeon).", "r²SCAN+rVV10 single point of a slab in our DFT code, 3 runs (40 to 136 atoms): 68 to 726 s each on 16 vCPUs (Intel Xeon)."]}